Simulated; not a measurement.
{"formula": "Mg2Ir2Ge", "space_group": "C2/c", "property": "Bader charges", "method": {"name": "r²SCAN, with Bader's analysis of the density", "program": "our DFT code", "known_error": "In our tests on over 100 crystals, our DFT code's and VASP's mean charges of an element differed by 0.01 e in the median, and by about 0.3 e at most, in perchlorates, where our DFT code's match a calculation with all the electrons."}, "notes": ["A Bader charge is not an oxidation state: in a salt it's usually smaller, and in an alloy it also counts how the atoms share the space.", "Our own script averages the atoms' charges, and gives any maximum of the density on a bond between two like atoms of a non-metal or metalloid to those atoms.", "Electrons between the atoms, as in an electride, count as an atom's unless the density has a maximum there.", "The values leave out spin–orbit coupling."], "values": {"mean_charges_e": {"Mg": 1.61, "Ir": -1.73, "Ge": 0.24}, "mean_basin_volumes_Å3": {"Mg": 6.3, "Ir": 29.3, "Ge": 16.9}}, "structure": {"cell": {"a": 9.616, "b": 5.21, "c": 7.226, "beta": 103.15}, "sites": [["Mg", "8f", 0.1475, 0.1405, 0.1489], ["Ir", "8f", 0.1346, 0.3489, 0.512], ["Ge", "4e", 0, 0.6075, 0.25]], "relaxed_in": "r²SCAN", "starting_structure": "a guess, made by putting other elements into a known structure and scaling its cell"}, "ground_state": {"method": "r²SCAN", "program": "our DFT code", "energy_above_hull_meV_per_atom": 5, "magnetic_order": "none"}, "run_times": {"this_property": ["Our DFT code, r²SCAN single point with Bader charges (10 atoms, 576 k-points): 30 s on 16 vCPUs (Intel Xeon)."]}}